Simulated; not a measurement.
{"material": "P6/mmm TiB₂(0001) on Cmcm Ta₃N₅(001)", "family": "metals on semiconductors and insulators", "design": {"substrate": "Ta3N5", "film": "TiB2", "fit": 1}, "method": "One abrupt interface between two stoichiometric slabs in vacuum, at 0 K, with the film strained to the substrate. Indices are on the axes of each space group's standard setting. Each crystal was relaxed beforehand in r²SCAN+rVV10 in VASP. The learned potential PET-MAD ranked its faces and endings, and with D3 chose the arrangement, and but for magnetic metals and some other magnets set the film's thinning and inner displacements and each slab's far face, which DFT holds as they are. r²SCAN+rVV10 in our DFT code (PAW, 480 eV, dipole correction) relaxed up to 6 Å on each side of the interface, and the same atoms of each slab alone, for up to three pairs of endings. The values are those of the pair with the highest work of separation less the cost of its two cuts, which is the potential's less what the bare slabs gain in DFT. Band edges are those of the unstrained bulk crystals in HSE06, plus any spin–orbit shift from r²SCAN in VASP, lined up by the atoms' potentials in each slab's middle, and followed to the interface along any field there.", "check_against_measurements": {"summary": "The barriers were compared with published measurements on 249 pairs, whatever face was measured and with a pair's two barriers related by its measured gap, and were 0.45 eV off for electrons and 0.53 for holes (root mean square), with the largest misses on wide gaps. Their differences between two substrates under one metal beat predicting none, though for electrons only narrowly without the gaps of over 5 eV, but those between two metals on one substrate didn't: they were 0.44 eV off against 0.38, though 70% of those measured at 0.2 eV or more had the right sign. The works were compared with those of 62 pairs, mostly from liquid drops on ceramics or glass and then raised by 28% (the median by which the solid metals' calculated surface energies exceed their liquids' measured surface tensions), and were 0.76 J/m² too high on average, most of all on nitrides, SiC and diamond, and their differences were worse than predicting none (1.04 against 0.54 J/m²). The dipole is unchecked. Where two metals' barriers were calculated to differ by 0.65 eV or more, the measured difference was typically a third of that, so a ranking of metals is the calculation's, and may not hold in real contacts. The 25 electron barriers that were calculated at 0.6 eV or less, with 1.5 eV or more for holes, were 0.5 eV too low on average. About a fifth of the library was added after this comparison: most of its magnets, ordered alloys and semimetals, every crystal of over 24 atoms, and those with Pr, Nd or a noble gas. Eleven electron barriers with those metals, seven of them Cr's, were then 0.77 eV off, or 0.43 without Cr on BN, which was 2.2 eV too low. Three more were stopped unfinished.", "properties": {"electron barrier": {"bar": "missed, with an error in a change of substrate of 0.63 eV, against a bar of 0.40 and 1.31 for predicting no change", "least_change_taken_as_resolved": "0.65 eV"}, "hole barrier": {"bar": "missed, with an error in a change of substrate of 0.80 eV, against a bar of 0.40 and 1.71 for predicting no change", "least_change_taken_as_resolved": "0.8 eV"}}, "failed": {"a barrier's change between two metals on one substrate": "an error of 0.44 eV, against a bar of 0.40 and 0.38 for predicting no change", "work of separation": "an error in a change of 1.04 J/m², against a bar of 0.45 and 0.54 for predicting no change"}}, "known_limit": "Against measurements of liquid metals on crystals with a gap, this method's works of separation did worse than predicting no change. They are those of ideal, clean faces, and can be many times the measured ones, above all on diamond, SiC and nitrides. Our DFT code often warns that a k-mesh, which is shifted off Γ, lacks the crystal's symmetry. For 107 bulk crystals with that warning, the HSE06 gaps were within 0.1 eV of VASP's. Its effect on the slabs is untested.", "warnings": ["Nothing tests how far the two crystals would react in time, or whether this interface could be grown. Other faces, endings or oxygen contents can give very different values."], "caution": "Some of these results are doubtful; see the notes after them.", "substrate": {"formula": "Ta3N5", "space_group": "Cmcm", "lattice_lengths_A": [3.874, 10.24, 10.272], "face": "(001)", "cells_in_the_ending": 1, "outer_planes_before_relaxing": "TaN, N at 0.6 Å, TaN at 2.0 Å", "on_the_relaxed_bare_face": "each element's outermost atom lies at a depth of 0.0 Å for N and 0.2 Å for Ta", "hse06_gap_eV": 2.24, "r2scan_rvv10_gap_without_spin_orbit_coupling_eV": 1.58, "spin_orbit_coupling_included": true, "bare_ionisation_energy_eV": 5.39, "bare_electron_affinity_eV": 3.15}, "film": {"formula": "TiB2", "space_group": "P6/mmm", "lattice_lengths_A": [3.026, 3.026, 3.219], "face": "(0001)", "cells_in_the_ending": 1, "outer_planes_before_relaxing": "Ti, B₂ at 1.6 Å", "on_the_relaxed_bare_face": "each element's outermost atom lies at a depth of 0.0 Å for Ti and 1.5 Å for B", "note": "The lattice lengths are the unstrained crystal's, and the bare levels the strained film's.", "bare_work_function_eV": 4.88}, "fit": "5 cells of TiB₂(0001) on 2 of Ta₃N₅(001), with [1-100] along [1-10], in 39.7 Å² and 140 atoms; the film is strained by +4.4% and −4.2% in the plane and +0.3% along its normal", "values": {"electron_barrier_eV": 0.0, "hole_barrier_eV": 2.23, "work_of_separation_J_per_m2": 4.64, "shortest_distance_across_A": 1.98, "interface_dipole_eV": 1.73}, "standard_errors": {"electron_barrier_eV": 0.2, "hole_barrier_eV": 0.2, "interface_dipole_eV": 0.2}, "definitions": {"electron_barrier_eV": "The substrate's conduction edge less the Fermi level.", "hole_barrier_eV": "The Fermi level less the substrate's valence edge.", "work_of_separation_J_per_m2": "The energy to part the interface into two relaxed slabs, with the film still strained.", "shortest_distance_across_A": "The shortest distance between an atom of the substrate and one of the film.", "interface_dipole_eV": "How far joining raises the film's levels against the substrate's, from where a common vacuum level puts them.", "standard_errors": "Rough allowances for tied endings, a field in a slab, charge in r²SCAN's bands or a semimetal's gap on the k-mesh. They aren't statistical, and leave out the method's own error."}, "search": ["the learned potential PET-MAD, with D3's dispersion, relaxed 32 placings of 2 pairs of endings, and has a work of separation of 5.11 J/m² for this one", "Ta₃N₅ ends, before relaxing and in one cell of its face, in TaN, N at 0.6 Å, TaN at 2.0 Å", "TiB₂ ends, before relaxing and in one cell of its face, in Ti, B₂ at 1.6 Å"], "other_endings": [], "bonding": "shortest distance across 1.98 Å (Ti–N, the film's atom first); contacts within 1.17 times their covalent radii and 0.7 Å of both atoms' shortest: Ti–N 25.2 per nm² at 1.98–2.35 Å, Ti–Ta 2.5 per nm² at 2.61 Å", "structure": {"cell_A": [[-1.937, 5.12, 0.0], [-5.811, -5.12, 0.0], [0.0, 0.0, 50.4]], "symbols": "Ta N N Ta N N N Ta Ta N N Ta N N N Ta Ta N N Ta N N N Ta Ta N N Ta N N N Ta Ta N N Ta N N N Ta Ta N N Ta N N N Ta Ta N N Ta N N N Ta Ta N N Ta N N N Ta Ta N N Ta N N N Ta Ta N N Ta N N N Ta B B Ti B B Ti B B Ti B B Ti B B Ti B B Ti B B Ti B B Ti B B Ti B B Ti B B Ti B B Ti B B Ti B B Ti B B Ti B B Ti B B Ti B B Ti B B Ti B B Ti", "substrate_atoms": 80, "positions_from_the_learned_potential_A": [[-5.81, -3.66, 7.06], [-1.94, 2.02, 6.79], [-1.94, 4.82, 7.51], [-1.94, 3.24, 8.61], [-5.81, -2.61, 8.72], [-1.94, 4.66, 10.12], [-1.94, 1.99, 10.53], [-5.81, -3.74, 10.72], [-1.94, 3.75, 11.94], [-5.81, -1.96, 12.08], [-5.81, -4.64, 12.54], [-5.81, -3.1, 13.89], [-1.94, 2.69, 13.89], [-5.81, -4.64, 15.23], [-5.81, -1.96, 15.7], [-1.94, 3.75, 15.84], [-5.81, -3.75, 17.07], [-1.94, 1.96, 17.21], [-1.94, 4.64, 17.68], [-1.94, 3.1, 19.02], [-5.81, -2.69, 19.02], [-1.94, 4.64, 20.37], [-1.94, 1.96, 20.84], [-5.81, -3.75, 20.98], [-1.94, 3.75, 22.21], [-5.81, -1.96, 22.35], [-5.81, -4.64, 22.82], [-5.81, -3.1, 24.16], [-1.94, 2.69, 24.16], [-5.81, -4.64, 25.5], [-5.81, -1.96, 25.97], [-1.94, 3.75, 26.11], [-5.78, -3.73, 27.3], [-1.93, 1.93, 27.38], [-1.89, 4.67, 28.15], [-1.88, 2.92, 29.31], [-5.75, -2.69, 29.22], [-2.23, 3.67, 31.15], [-1.84, 0.94, 30.39], [-5.72, -4.64, 30.1], [-3.88, 1.46, 7.06], [-3.88, -3.1, 6.79], [-3.88, -0.3, 7.51], [-3.87, -1.88, 8.61], [-3.87, 2.51, 8.72], [-3.87, -0.46, 10.12], [-3.87, -3.13, 10.53], [-3.87, 1.38, 10.72], [-3.87, -1.37, 11.94], [-3.87, 3.16, 12.08], [-3.87, 0.48, 12.54], [-3.87, 2.02, 13.89], [-3.87, -2.43, 13.89], [-3.87, 0.48, 15.23], [-3.87, 3.16, 15.7], [-3.87, -1.37, 15.84], [-3.87, 1.37, 17.07], [-3.87, -3.16, 17.21], [-3.87, -0.48, 17.68], [-3.87, -2.02, 19.02], [-3.87, 2.43, 19.02], [-3.87, -0.48, 20.37], [-3.87, -3.16, 20.84], [-3.87, 1.37, 20.98], [-3.87, -1.37, 22.21], [-3.87, 3.16, 22.35], [-3.87, 0.48, 22.82], [-3.87, 2.02, 24.16], [-3.87, -2.43, 24.16], [-3.87, 0.48, 25.5], [-3.87, 3.16, 25.97], [-3.87, -1.37, 26.11], [-3.88, 1.41, 27.27], [-3.87, -3.15, 27.37], [-3.92, -0.43, 28.16], [-3.85, -2.08, 29.31], [-3.91, 2.42, 29.19], [-3.83, -1.2, 31.2], [-5.92, 0.84, 31.11], [-3.68, 0.58, 30.06], [-5.01, 2.25, 43.61], [-6.05, 0.89, 43.61], [-4.36, 0.54, 42.1], [-5.01, 2.25, 40.47], [-6.04, 0.88, 40.47], [-4.36, 0.54, 38.86], [-5.01, 2.25, 37.25], [-6.04, 0.88, 37.25], [-4.35, 0.55, 35.64], [-5.01, 2.26, 34.02], [-6.05, 0.9, 34.11], [-4.45, 0.43, 32.55], [-5.78, -3.9, 43.61], [-1.01, -0.14, 43.61], [-7.08, -0.48, 42.1], [-5.79, -3.89, 40.47], [-1.0, -0.14, 40.47], [-7.07, -0.48, 38.86], [-5.78, -3.89, 37.25], [-1.0, -0.14, 37.25], [-7.08, -0.48, 35.65], [-5.8, -3.88, 34.03], [-1.01, -0.14, 34.01], [-7.04, -0.45, 32.56], [-5.4, -0.82, 43.61], [-6.43, -2.19, 43.61], [-4.75, -2.53, 42.1], [-5.4, -0.82, 40.47], [-6.43, -2.19, 40.47], [-4.75, -2.53, 38.86], [-5.4, -0.82, 37.25], [-6.43, -2.19, 37.25], [-4.75, -2.53, 35.65], [-5.39, -0.85, 34.08], [-6.43, -2.2, 34.02], [-4.66, -2.61, 32.41], [-2.69, 0.2, 43.61], [-3.72, -1.16, 43.61], [-2.04, -1.51, 42.1], [-2.69, 0.2, 40.47], [-3.72, -1.17, 40.47], [-2.04, -1.5, 38.86], [-2.69, 0.21, 37.25], [-3.72, -1.17, 37.25], [-2.04, -1.5, 35.64], [-2.68, 0.21, 34.0], [-3.71, -1.17, 34.1], [-2.03, -1.45, 32.37], [-2.3, 3.27, 43.61], [-3.33, 1.91, 43.61], [-1.65, 1.57, 42.1], [-2.3, 3.28, 40.47], [-3.33, 1.91, 40.47], [-1.65, 1.57, 38.86], [-2.3, 3.28, 37.25], [-3.33, 1.91, 37.25], [-1.66, 1.57, 35.63], [-2.3, 3.28, 34.08], [-3.33, 1.92, 34.01], [-1.73, 1.73, 32.32]], "relaxed_positions_A": [[-5.81, -3.66, 7.06], [-1.94, 2.02, 6.79], [-1.94, 4.82, 7.51], [-1.94, 3.24, 8.61], [-5.81, -2.61, 8.72], [-1.94, 4.66, 10.12], [-1.94, 1.99, 10.53], [-5.81, -3.74, 10.72], [-1.94, 3.75, 11.94], [-5.81, -1.96, 12.08], [-5.81, -4.64, 12.54], [-5.81, -3.1, 13.89], [-1.94, 2.69, 13.89], [-5.81, -4.64, 15.23], [-5.81, -1.96, 15.7], [-1.94, 3.75, 15.84], [-5.81, -3.75, 17.07], [-1.94, 1.96, 17.21], [-1.94, 4.64, 17.68], [-1.94, 3.1, 19.02], [-5.81, -2.69, 19.02], [-1.94, 4.64, 20.37], [-1.94, 1.96, 20.84], [-5.81, -3.75, 20.98], [-1.94, 3.75, 22.21], [-5.81, -1.96, 22.35], [-5.81, -4.64, 22.82], [-5.81, -3.1, 24.16], [-1.94, 2.69, 24.16], [-5.81, -4.64, 25.5], [-5.81, -1.96, 25.97], [-1.94, 3.75, 26.11], [-5.81, -3.74, 27.31], [-1.94, 1.92, 27.39], [-1.9, 4.67, 28.15], [-1.9, 2.98, 29.28], [-5.77, -2.63, 29.26], [-2.2, 3.69, 31.15], [-1.87, 0.94, 30.37], [-5.72, -4.59, 30.13], [-3.88, 1.46, 7.06], [-3.88, -3.1, 6.79], [-3.88, -0.3, 7.51], [-3.87, -1.88, 8.61], [-3.87, 2.51, 8.72], [-3.87, -0.46, 10.12], [-3.87, -3.13, 10.53], [-3.87, 1.38, 10.72], [-3.87, -1.37, 11.94], [-3.87, 3.16, 12.08], [-3.87, 0.48, 12.54], [-3.87, 2.02, 13.89], [-3.87, -2.43, 13.89], [-3.87, 0.48, 15.23], [-3.87, 3.16, 15.7], [-3.87, -1.37, 15.84], [-3.87, 1.37, 17.07], [-3.87, -3.16, 17.21], [-3.87, -0.48, 17.68], [-3.87, -2.02, 19.02], [-3.87, 2.43, 19.02], [-3.87, -0.48, 20.37], [-3.87, -3.16, 20.84], [-3.87, 1.37, 20.98], [-3.87, -1.37, 22.21], [-3.87, 3.16, 22.35], [-3.87, 0.48, 22.82], [-3.87, 2.02, 24.16], [-3.87, -2.43, 24.16], [-3.87, 0.48, 25.5], [-3.87, 3.16, 25.97], [-3.87, -1.37, 26.11], [-3.89, 1.39, 27.29], [-3.88, -3.19, 27.4], [-3.89, -0.43, 28.15], [-3.85, -2.06, 29.3], [-3.91, 2.46, 29.21], [-3.81, -1.22, 31.22], [-5.87, 0.89, 31.07], [-3.71, 0.58, 30.07], [-5.02, 2.25, 43.66], [-6.05, 0.89, 43.66], [-4.37, 0.54, 42.15], [-5.02, 2.25, 40.52], [-6.05, 0.88, 40.52], [-4.37, 0.54, 38.91], [-5.01, 2.25, 37.3], [-6.05, 0.88, 37.3], [-4.36, 0.55, 35.69], [-5.01, 2.27, 34.04], [-6.05, 0.9, 34.14], [-4.44, 0.44, 32.58], [-5.79, -3.9, 43.66], [-1.01, -0.14, 43.66], [-7.08, -0.48, 42.15], [-5.79, -3.89, 40.52], [-1.01, -0.14, 40.52], [-7.08, -0.48, 38.91], [-5.79, -3.89, 37.3], [-1.01, -0.14, 37.3], [-7.09, -0.48, 35.69], [-5.8, -3.88, 34.06], [-1.01, -0.15, 34.04], [-7.06, -0.45, 32.59], [-5.4, -0.82, 43.66], [-6.44, -2.19, 43.66], [-4.76, -2.53, 42.15], [-5.4, -0.82, 40.52], [-6.43, -2.19, 40.52], [-4.76, -2.53, 38.91], [-5.4, -0.82, 37.3], [-6.43, -2.19, 37.3], [-4.76, -2.53, 35.69], [-5.39, -0.83, 34.1], [-6.43, -2.2, 34.03], [-4.67, -2.63, 32.42], [-2.69, 0.2, 43.66], [-3.73, -1.16, 43.66], [-2.05, -1.51, 42.15], [-2.69, 0.21, 40.52], [-3.72, -1.17, 40.52], [-2.04, -1.5, 38.91], [-2.69, 0.21, 37.3], [-3.72, -1.17, 37.3], [-2.04, -1.5, 35.69], [-2.68, 0.21, 34.02], [-3.71, -1.17, 34.12], [-2.02, -1.46, 32.4], [-2.3, 3.27, 43.66], [-3.34, 1.91, 43.66], [-1.66, 1.57, 42.15], [-2.3, 3.28, 40.52], [-3.33, 1.91, 40.52], [-1.66, 1.57, 38.91], [-2.3, 3.28, 37.3], [-3.33, 1.91, 37.3], [-1.66, 1.57, 35.67], [-2.31, 3.28, 34.1], [-3.33, 1.91, 34.03], [-1.73, 1.73, 32.34]], "largest_force_eV_per_A": 0.055}, "notes_on_the_results": {"warnings": ["The Fermi level has reached r²SCAN's own conduction band, whose carriers hold it back, so the barriers are less sure. The edges are read just behind the relaxed atoms.", "The joined cell has rearranged, moving an atom of Ta in Ta₃N₅ by 1.4 Å, and another search could end elsewhere."]}, "run_times": ["structure search with the learned potential PET-MAD and D3 (140 atoms): 234 s on 16 vCPUs (Intel Xeon).", "r²SCAN+rVV10 potentials and edges of a bulk crystal in our DFT code (16 atoms): 6 s on 16 vCPUs (AMD EPYC).", "HSE06 band edges of a bulk crystal in our DFT code (16 atoms): 13 s on 16 vCPUs (AMD EPYC).", "r²SCAN+rVV10 relaxation of a slab in our DFT code, 3 runs (60 to 140 atoms): 59 to 215 s each on 16 vCPUs (AMD EPYC, Intel Xeon).", "r²SCAN+rVV10 single point of a slab in our DFT code, 3 runs (60 to 140 atoms): 65 to 256 s each on 16 vCPUs (AMD EPYC, Intel Xeon)."]}